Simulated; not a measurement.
{"property": "how strain changes a point defect's energies", "host": "zinc-blende GaAs", "formula": "GaAs", "defect": "Mg on a site of Ga paired with Sn on a site of Ga", "symbol": "Mg_Ga–Sn_Ga", "method": "Plane-wave PAW DFT, in a supercell of 256 sites with one k-point away from Γ, Gaussian smearing of 0.01 eV and no symmetry, at 0 K and without vibrations, dispersion or spin–orbit coupling. Each charge starts from its own lowest site, structure and spin, which a search of many sites, rebonded shapes and random moves had found in r²SCAN and HSE06, without strain and with an older build. HSE06 relaxed the atoms to 0.005 eV/Å without strain, and to 0.01 at each strain of the series. DD-r²SCAN and r²SCAN each moved the atoms again, without strain. Each method has its own lattice and elastic constants, and its cutoff's middle is 390 eV in HSE06, 450 eV in DD-r²SCAN and 450 eV in r²SCAN. DD-r²SCAN is a dielectric-dependent global hybrid on r²SCAN, whose 8.6% of exact exchange is the inverse of r²SCAN's optical permittivity. G₀W₀ gives only the slope of the host's gap, on r²SCAN's orbitals and lattice and among 6×6×6 k-points, and warned that its gap or screening isn't converged. Each relaxed cell was searched for lower electronic states. A strained one starts from the unstrained structure and magnetic order, so another form may come lower under strain. Dipoles come from the stress less the perfect supercell's, averaged over the defect's own symmetry.", "known_error": "Against measurements, and as a share of their mean size, HSE06 missed the volumes of 12 dopants in Si, Ge, GaAs and diamond by 20% on average, the pressure shifts of 16 levels in Si, Ge, GaAs and InP by 19%, and the traceless dipoles of 6 defects in Si and diamond by 26%, with every clear sign right. Most of those levels' shifts are largely the band's own. No other host was checked, and so no oxide or nitride.", "definitions": "Strain and stress are positive in tension. The conventional cell's a lies along x and its b in the plane of x and y, and tensors are listed as xx, yy, zz, yz, xz and xy. The elastic dipole is minus the formation energy's slope in the strain, with the atoms' chemical potentials fixed. The relaxation volume is that energy's slope in the pressure, where 1 Å³ is 6.24 meV/GPa. It's the crystal's change of volume at a fixed number of sites. An atom's listed neighbours are only its nearest, and may leave out bonds that are over about a tenth longer. Under biaxial strain the crystal is a film on the named plane with a free face, and under uniaxial stress a bar along the named direction with free sides, both by linear elasticity. Slopes are for the printed orientation under each equivalent plane or direction. The series takes at each sign the one that lowers the energy most, as if the defect could turn.", "notes": [], "host_crystal": {"space_group": "F-43m", "a_b_c_Å": {"HSE06": [5.684, 5.684, 5.684], "DD-r²SCAN": [5.658, 5.658, 5.658], "r²SCAN": [5.668, 5.668, 5.668]}, "volume_per_atom_Å3": {"HSE06": 22.95, "DD-r²SCAN": 22.64, "r²SCAN": 22.76}, "bulk_modulus_GPa": {"HSE06": 72, "DD-r²SCAN": 75, "r²SCAN": 72}, "elastic_constants_in_HSE06_GPa": {"C11": 117, "C12": 50, "C44": 60}, "band_gap_eV": {"HSE06": 1.28, "DD-r²SCAN": 1.4, "r²SCAN": 0.96}, "gap_under_pressure_meV_per_GPa": {"HSE06": 117.0, "DD-r²SCAN": 113.9, "r²SCAN": 110.7, "G₀W₀": 123.9}}, "states": [{"charge": 0, "net_spin_μB": 0, "structure_in_HSE06": {"point_group_within_0.04_Å": "m", "in_words": "One Mg has 4 As at 2.54 to 2.56 Å, and lies on a site of Ga, which in the perfect crystal has 4 neighbours at a mean 2.46 Å. One Sn has 4 As at 2.57 to 2.61 Å, and lies on a site of Ga, which in the perfect crystal has 4 neighbours at a mean 2.46 Å.", "nearest_atoms_Å": ["Mg -1.44 -1.44 0.03", "Sn 1.44 1.44 -0.03", "As -2.88 -2.88 -1.48", "As 0.07 -2.88 1.47", "As -2.88 0.07 1.47", "As -0.02 -0.02 -1.56", "As 2.95 2.95 -1.50", "As 2.93 -0.06 1.49", "As -0.06 2.93 1.49"]}, "Bader_charges_and_volumes_in_HSE06": "Mg +1.57 e and 6.8 Å³; Sn +0.86 e and 23.8 Å³; the perfect host's As -0.82 e and 29.4 Å³; the perfect host's Ga +0.82 e and 16.5 Å³", "elastic_dipole_eV": {"HSE06": [7.9, 7.9, 8.1, 0.1, 0.1, -0.2], "DD-r²SCAN": [8.4, 8.4, 8.7, 0.1, 0.1, -0.2], "r²SCAN": [8.3, 8.3, 8.5, 0.1, 0.1, -0.3]}, "relaxation_volume_Å3": {"HSE06": 17.8, "DD-r²SCAN": 18.2, "r²SCAN": 18.5}, "slopes_of_the_formation_energy": {"meV_per_%_of_biaxial_strain": {"(0 0 1)": {"HSE06": -89, "DD-r²SCAN": -95, "r²SCAN": -93}, "(0 1 0), (1 0 0)": {"HSE06": -93, "DD-r²SCAN": -99, "r²SCAN": -97}}, "meV_per_%_of_strain_under_uniaxial_stress": {"[1 1 0]": {"HSE06": -41, "DD-r²SCAN": -44, "r²SCAN": -43}, "[1 -1 0], [0 1 1], [1 0 1]": {"HSE06": -47, "DD-r²SCAN": -50, "r²SCAN": -49}, "[1 0 -1], [0 1 -1]": {"HSE06": -45, "DD-r²SCAN": -47, "r²SCAN": -47}}}}], "agreement_of_the_methods": "Each of the defect's volumes and slopes has 3 methods. Of the 6 that aren't close to zero, they agree on every sign, and their range is a median 6% of the largest size.", "series_in_HSE06": {"hydrostatic_pressure": {"volume_change_%": [-1.5, 0.0, 1.5], "pressure_GPa": [1.12, 0.0, -1.04], "band_gap_eV": [1.413, 1.285, 1.158], "charge_0": {"change_in_formation_energy_meV": [122, 0, -118], "mean_distance_from_Mg_to_its_4_nearest_As_Å": [2.528, 2.542, 2.556], "mean_distance_from_Sn_to_its_4_nearest_As_Å": [2.584, 2.594, 2.605]}}, "biaxial_strain_on_(0 0 1)_unless_another_is_named": {"strain_%": [-2.0, -1.0, 0.0, 1.0, 2.0], "stress_GPa": [-2.67, -1.29, 0.0, 1.2, 2.32], "volume_change_per_unit_strain": 1.15, "band_gap_eV": [1.392, 1.342, 1.285, 1.114, 0.947], "charge_0": {"plane": ["(0 0 1)", "(0 0 1)", null, "(0 1 0)", "(0 1 0)"], "change_in_formation_energy_meV": [172, 88, 0, -94, -191], "mean_distance_from_Mg_to_its_4_nearest_As_Å": [2.521, 2.531, 2.542, 2.553, 2.565], "mean_distance_from_Sn_to_its_4_nearest_As_Å": [2.58, 2.587, 2.594, 2.603, 2.612]}}, "uniaxial_stress_along_[1 1 0]_unless_another_is_named": {"strain_%": [-1.0, 0.0, 1.0], "stress_GPa": [-1.25, 0.0, 1.19], "volume_change_per_unit_strain": 0.56, "band_gap_eV": [1.27, 1.285, 1.2], "charge_0": {"direction": ["[1 1 0]", null, "[0 1 1]"], "change_in_formation_energy_meV": [40, 0, -48], "mean_distance_from_Mg_to_its_4_nearest_As_Å": [2.537, 2.542, 2.547], "mean_distance_from_Sn_to_its_4_nearest_As_Å": [2.592, 2.594, 2.599]}}}, "run_times": ["HSE06 relaxation and search for lower states of the perfect supercell, in the DFT code (256 atoms): 90 s on one H200.", "HSE06 relaxation and search for lower states, in the DFT code (256 atoms): 88 s on one H100.", "HSE06 relaxations and searches for lower states under strain of the perfect supercell, in the DFT code, 5 runs (256 atoms): 169 to 315 s each on one H200.", "HSE06 relaxations and searches for lower states under strain, in the DFT code (256 atoms): 668 s on one H100.", "DD-r²SCAN relaxation and search for lower states of the perfect supercell, in the DFT code (256 atoms): 122 s on one H200.", "DD-r²SCAN relaxation and search for lower states, in the DFT code (256 atoms): 112 s on one H100.", "r²SCAN relaxation and search for lower states of the perfect supercell, in the DFT code (256 atoms): 281 s on 32 vCPUs (AMD EPYC).", "r²SCAN relaxation and search for lower states, in the DFT code (256 atoms): 428 s on 32 vCPUs (Intel Xeon 6975P-C)."]}